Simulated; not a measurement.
{"capacitor": "A film of polar (Pca2₁) HfO₂ (001), 8 cation planes thick, at the polar bulk's lattice, between NiSi₂(110) electrodes, polarised upwards, with one O moved from the film's outermost layer into the electrode at the bottom face", "model": "It's a periodic stack at 0 K, which starts as one domain with abrupt, coherent interfaces, though the search may move their outermost anions. One slab of the electrode joins the film's top to the next image's bottom, which shorts the capacitor. The cell's area is 78.5 Å², each plane has 6 of the film's cations, and the electrodes are strained onto it. Unless a change is named, the film starts stoichiometric, with each face ending in half of a plane of O, one for each outermost cation. Polarisation is counted from the cubic fluorite's, with every O kept between its two planes of cations.", "method": "Plane-wave PAW DFT in VASP 6.6.1 at 520 eV, with 2 irreducible k-points, Gaussian smearing of 0.15 eV and no spin. For each face the learned potential PET-MAD proposed structures, from a basin-hopping search of the registry and the outermost atoms' places, at one orientation of the electrode. Where it found several low ones, they were ranked by three DFT steps each, in a film of 6 cation planes whose middle was held as in the bulk. The whole stack's atoms and its third cell vector were then relaxed in r²SCAN+rVV10, with PET-MAD proposing the steps. Every other method is a single point on that structure. In that relaxed stack PET-MAD tried 18 anions to take and 24 places for the atom. After three DFT steps its best starts had 0.04 eV and 0.00 eV over the one that was relaxed in r²SCAN+rVV10, as a neutral cell. The defect repeats every 79 Å² (1.3×10¹⁴ cm⁻²), with its nearest image 5.2 Å away. A defect can trade electrons with the electrodes, and a charged one is then a sheet of charge, which can cost more than a dilute one would. No atom enters or leaves the cell. Where atoms took each other's sites, the defect is given where it ended. The emptied site is carried with the cation planes beside it. The bands' shifts are those of the electrostatic potential at the cations. A barrier is the distance from the Fermi level to the film's band edge, extrapolated to its outermost cations along the straight line of the electrostatic potential at its middle's atoms, whose slope is the field. In a polar (001) fluorite that line is fitted with a tail from each face, which falls to 31% a plane, so its field is the one that the middle would have without the faces' distortions. r²SCAN+rVV10's edges are those of a crystal that repeats the film's middle, on a Γ-centred mesh and without spin–orbit coupling. A layer's offset is null where it lacks a fifth or more of the bulk's anions. The outermost layer has the O on both sides of the outermost cations.", "known_errors": "Against measurements of which electrode takes more oxygen from Hf₀.₅Zr₀.₅O₂, three of four pairs are in the right order, which just misses our mark. TiN rightly comes before RuO₂, Mo and Pt, but W wrongly comes after Pt, by 0.3 eV (9%). Faces of nearly the same energy can have very different barriers, and the search can miss a lower one. Between HfO₂, Hf₀.₅Zr₀.₅O₂ and ZrO₂ on one electrode, beyond the usual shift between those films, 30% of the barriers differed by over 0.25 eV (14% of their mean), and the worst by 2.5 eV, which can reverse the change on switching. So such a difference may come from the face that was found, and not from the film or electrode.", "numerical_checks": "The relaxation took 4 DFT points, and left a largest force of 0.025 eV/Å. A single point with spin ended with no moment over 0.05 µB.", "the_film's_bulk": {"lattice": "stress-free", "atoms_in_its_cell": 12, "that_cell's_r²SCAN+rVV10_edges_A": [5.221, 5.012, 5.035], "angles_deg": [90.0, 90.0, 90.0], "gaps_eV": {"r²SCAN+rVV10": 4.95, "PBEsol": 4.36, "LDA": 4.28, "RPBE": 4.54, "TASK": 5.82, "HSE06": 6.12}, "the_polar_phase's_r²SCAN+rVV10_polarisation_across_the_film_uC_per_cm2": 54.8, "its_PBEsol_optical_permittivity": 5.0}, "the_electrodes": {"crystal": "fluorite-type NiSi₂", "face": "NiSi₂(110)", "r²SCAN+rVV10_bulk_a_b_c_A": [5.373, 5.373, 5.373], "principal_strains_to_fit_the_film_percent": [-1.1, -2.8], "atomic_planes": 5, "atoms_in_its_first_plane": {"Ni": 4, "Si": 8}}, "energy_to_make_it_eV": {"r²SCAN+rVV10": 2.71, "PBEsol": 2.52, "LDA": 2.52, "RPBE": 2.3, "the_methods_agree_in_sign": "yes", "PBEsol_on_a_finer_k-mesh": 2.57}, "without_the_defect": {"outcome": "It stays polar, with 123% of the bulk's polarisation across its middle.", "r²SCAN+rVV10_barriers_at_the_bottom_and_top_eV": {"for_electrons": [1.95, 3.36], "for_holes": [3.14, 1.73]}, "r²SCAN+rVV10_upward_field_MV_per_cm": 8.2}, "r²SCAN+rVV10_surroundings": {"the_emptied_site": {"height_above_the_bottom_cation_plane_A": -1.76, "its_nearest_atoms_before_A": "Si 1.73; Si 1.76; Hf 2.13; O 2.66; O 2.73; O 2.89", "and_after_A": "Si 1.45; Si 1.62; Hf 2.11; O 2.65; O 2.77; O 2.91"}, "the_moved_or_added_atom": {"height_above_the_bottom_cation_plane_A": -5.18, "its_nearest_atoms_A": "Si 1.65; Si 1.66; Ni 1.89; Si 2.80; Ni 2.81; Si 2.85; Si 2.86; Si 2.98", "Bader_charge_e": -1.62, "depth_past_the_electrode's_first_plane_of_metal_A": 2.44}, "electrons_that_the_electrode's_own_atoms_gain_at_the_bottom_and_top_by_Bader": [0.14, -0.29], "cation_planes_from_the_bottom": {"height_A": [0.0, 2.49, 5.01, 7.52, 10.02, 12.49, 14.93, 17.3], "cations'_offset_above_their_layer's_anions_A": [null, 0.33, 0.34, 0.35, 0.36, 0.36, 0.37, null], "that_offset_in_the_bulk_A": [0.29, 0.29, 0.29, 0.29, 0.29, 0.29, 0.29, 0.29], "states_at_the_Fermi_level_per_eV_and_cation": [0.042, 0.0015, 0.00011, 7.6e-06, 2e-05, 0.00026, 0.0021, 0.062], "cations'_mean_Bader_charge_e": [2.5, 2.65, 2.65, 2.65, 2.65, 2.66, 2.64, 2.43], "that_offset_without_the_defect_A": [null, 0.33, 0.35, 0.35, 0.36, 0.37, 0.37, null], "the_defect's_shift_of_the_bands_against_the_Fermi_level_eV": [0.12, 0.05, 0.05, 0.03, 0.03, 0.02, 0.01, -0.01]}}, "r²SCAN+rVV10_structure": {"formula": "O96Hf48Ni20Si40", "cell_A": [[5.221, 0.0, 0.0], [0.0, 15.035, 0.0], [-1.656, -0.898, 30.531]], "only_these_atoms_are_printed": "those within 4.5 Å of the defect", "the_emptied_site_x_y_z_A": [4.48, 0.79, -1.76], "atoms_x_y_z_A": "Si 3.16 14.03 -8.84; Si 0.46 14.05 -8.80; Ni 1.82 14.01 -7.07; Si 3.18 12.13 -7.01; Si 0.49 12.13 -6.97; Ni 1.88 10.22 -6.80; Si 0.46 0.86 -6.78; Si 3.15 0.84 -6.78; Ni 1.83 2.74 -6.65; O 1.73 13.99 -5.18; Ni 4.38 12.18 -5.08; Si 0.53 10.36 -4.97; Si 3.12 10.30 -4.82; Ni 4.38 0.77 -4.78; Si 0.52 2.61 -4.72; Si 3.10 2.67 -4.68; Si 3.13 14.03 -4.29; Si 0.37 13.88 -4.24; Ni 1.73 10.27 -3.12; Si 3.05 12.07 -3.02; Ni 1.74 2.60 -2.86; Si 3.15 4.46 -2.76; Si 0.71 4.65 -2.71; Si 0.39 0.81 -2.66; Si 3.08 0.80 -2.56; Ni 1.71 13.93 -2.37; Si 0.01 12.46 -2.11; O 3.64 3.93 -1.24; O 4.39 13.19 -0.90; Hf 2.53 2.54 -0.07; Hf 5.10 14.92 0.05; Hf 2.53 12.65 0.09; O 0.79 1.62 0.56; O 3.42 0.90 0.66; O 4.03 3.52 1.17; O 1.41 14.03 1.17; O 3.97 13.61 1.35"}, "run_times": ["r²SCAN+rVV10 relaxation of the film's bulk crystal in VASP (12 atoms): 678 s on 32 vCPUs (AMD EPYC).", "r²SCAN+rVV10, PBEsol, LDA, RPBE, TASK band edges of the film's bulk crystal in VASP (12 atoms): 100 s on 32 vCPUs (AMD EPYC).", "HSE06 band edges of the film's bulk crystal in VASP (12 atoms): 1,671 s on 32 vCPUs (AMD EPYC).", "r²SCAN+rVV10 Berry phases and PBEsol optical permittivity of the film's bulk crystal in VASP (12 atoms): 1,045 s on 32 vCPUs (AMD EPYC).", "r²SCAN+rVV10 relaxation of an electrode's bulk crystal in VASP (12 atoms): 1,356 s on 16 vCPUs (AMD EPYC).", "search for an interface's structure with the learned potential PET-MAD, 2 runs (132 atoms): 725 to 879 s each on 32 vCPUs (AMD EPYC, Intel Xeon).", "first relaxation of a capacitor with the learned potential PET-MAD, 8 runs (168 to 204 atoms): 17 to 34 s each on 8 vCPUs (Intel Xeon).", "r²SCAN+rVV10 relaxation of a capacitor in VASP, with steps from PET-MAD, 11 runs (168 to 204 atoms): 2,129 to 5,695 s each on 32 vCPUs (AMD EPYC, Intel Xeon).", "search for a defect's site with the learned potential PET-MAD (204 atoms): 312 s on 32 vCPUs (Intel Xeon).", "r²SCAN+rVV10 single point of a capacitor in VASP, with Bader charges by critic2, 2 runs (204 atoms): 1,374 to 1,866 s each on 32 vCPUs (AMD EPYC).", "PBEsol, LDA, RPBE single points of a capacitor in VASP, 2 runs (204 atoms): 2,479 to 4,523 s each on 32 vCPUs (AMD EPYC).", "PBEsol single point of a capacitor in VASP, 2 runs (204 atoms): 1,634 to 2,293 s each on 32 vCPUs (AMD EPYC).", "r²SCAN+rVV10 single point of a capacitor with spin in VASP, 2 runs (204 atoms): 2,376 to 2,670 s each on 32 vCPUs (AMD EPYC).", "single points of a capacitor in VASP, with no result: 2,113 s on 32 vCPUs (AMD EPYC).", "r²SCAN+rVV10 band edges and Berry phase of a crystal that repeats the film's middle in VASP (12 atoms): 123 s on 32 vCPUs (AMD EPYC)."]}